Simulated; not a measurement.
{"series": "Ordered monolayers: R–SH → RS* + ½ H₂; bare Pt(111); 3.75 molecules per nm²", "what_changes": "the tail", "about": "These values are gathered from the members' own records, and the series may have further members that aren't given here. A pair of members is compared in the methods that have both. The methods disagree on it if two put it in opposite orders, each by more than any stated margin, and it's otherwise too close to tell if one is within that margin. Signs are counted likewise. A percentage is null where the mean size is within the margin. Agreement between methods doesn't show that they're right.", "quantities": [{"quantity": "the energy of the equation, per molecule, in eV", "methods_and_checks": ["Plane-wave PAW DFT in VASP 6.6.1, at 0 K with no vibrations. rev-vdW-DF2 relaxed the structures, and r²SCAN+rVV10, optB88-vdW and BEEF-vdW are single points on those. These calculations missed our marks against measured monolayers, as their changes of work function are off by 69 to 87%, mostly too negative, and their energies are unchecked. A second, harder search of 55 random layers found a packing over 0.1 eV lower for 3 of them, by up to 0.3 eV (16%). It moved their changes of work function, which depend strongly on the packing, by about 0.14 eV (12%) on average, and by up to 1.6 eV."], "members": [{"member": "R = ethyl", "rev-vdW-DF2": -1.65, "r²SCAN+rVV10": -1.81, "optB88-vdW": -1.61, "BEEF-vdW": -1.15}, {"member": "R = butyl", "rev-vdW-DF2": -1.86, "r²SCAN+rVV10": -2.03, "optB88-vdW": -1.88, "BEEF-vdW": -1.31}, {"member": "R = 1H,1H,2H,2H-perfluorohexyl", "rev-vdW-DF2": -1.99, "r²SCAN+rVV10": -2.33, "optB88-vdW": -2.21, "BEEF-vdW": -1.54}, {"member": "R = phenyl", "rev-vdW-DF2": -1.79, "r²SCAN+rVV10": -1.99, "optB88-vdW": -1.83, "BEEF-vdW": -1.22}, {"member": "R = benzyl", "rev-vdW-DF2": -1.96, "r²SCAN+rVV10": -2.15, "optB88-vdW": -2.03, "BEEF-vdW": -1.4}, {"member": "R = octyl", "rev-vdW-DF2": -2.22, "r²SCAN+rVV10": -2.39, "optB88-vdW": -2.38, "BEEF-vdW": -1.62}, {"member": "R = 1H,1H,2H,2H-perfluorodecyl", "rev-vdW-DF2": -2.14, "r²SCAN+rVV10": -2.46, "optB88-vdW": -2.5, "BEEF-vdW": -1.9}, {"member": "R = 11-aminoundecyl", "rev-vdW-DF2": -2.58, "r²SCAN+rVV10": -2.76, "optB88-vdW": -2.87, "BEEF-vdW": -1.93}, {"member": "R = 11-hydroxyundecyl", "rev-vdW-DF2": -2.56, "r²SCAN+rVV10": -2.74, "optB88-vdW": -2.84, "BEEF-vdW": -1.93}, {"member": "R = undecyl", "rev-vdW-DF2": -2.48, "r²SCAN+rVV10": -2.66, "optB88-vdW": -2.74, "BEEF-vdW": -1.84}, {"member": "R = 12,12,12-trifluorododecyl", "rev-vdW-DF2": -2.63, "r²SCAN+rVV10": -2.83, "optB88-vdW": -2.96, "BEEF-vdW": -2.01}, {"member": "R = biphenyl-4-yl", "rev-vdW-DF2": -2.12, "r²SCAN+rVV10": -2.38, "optB88-vdW": -2.28, "BEEF-vdW": -1.33}, {"member": "R = dodecyl", "rev-vdW-DF2": -2.57, "r²SCAN+rVV10": -2.75, "optB88-vdW": -2.87, "BEEF-vdW": -1.92}, {"member": "R = octadecyl", "rev-vdW-DF2": -3.1, "r²SCAN+rVV10": -3.27, "optB88-vdW": -3.61, "BEEF-vdW": -2.36}], "agreement": {"margin": 0.1, "all methods": {"on_each_member's_sign": {"agree": 14, "disagree": 0}, "on_each_pair's_order": {"agree": 67, "disagree": 1, "too_close_to_tell": 23}}, "r²SCAN+rVV10 against rev-vdW-DF2": {"on_each_member's_sign": {"agree": 14, "disagree": 0}, "on_each_pair's_order": {"agree": 74, "disagree": 0, "too_close_to_tell": 17}, "mean_difference": -0.207, "mean_absolute_difference_as_percent_of_the_mean_size": 9.2, "mean_absolute_difference_in_changes_between_members_as_percent_of_their_mean_size": 12.0}, "optB88-vdW against rev-vdW-DF2": {"on_each_member's_sign": {"agree": 14, "disagree": 0}, "on_each_pair's_order": {"agree": 75, "disagree": 0, "too_close_to_tell": 16}, "mean_difference": -0.211, "mean_absolute_difference_as_percent_of_the_mean_size": 9.6, "mean_absolute_difference_in_changes_between_members_as_percent_of_their_mean_size": 37.7}, "BEEF-vdW against rev-vdW-DF2": {"on_each_member's_sign": {"agree": 14, "disagree": 0}, "on_each_pair's_order": {"agree": 67, "disagree": 1, "too_close_to_tell": 23}, "mean_difference": 0.585, "mean_absolute_difference_as_percent_of_the_mean_size": 25.9, "mean_absolute_difference_in_changes_between_members_as_percent_of_their_mean_size": 30.3}}}, {"quantity": "the change of work function, in eV", "methods_and_checks": ["Plane-wave PAW DFT in VASP 6.6.1, at 0 K with no vibrations. rev-vdW-DF2 relaxed the structures, and r²SCAN+rVV10, optB88-vdW and BEEF-vdW are single points on those. These calculations missed our marks against measured monolayers, as their changes of work function are off by 69 to 87%, mostly too negative, and their energies are unchecked. A second, harder search of 55 random layers found a packing over 0.1 eV lower for 3 of them, by up to 0.3 eV (16%). It moved their changes of work function, which depend strongly on the packing, by about 0.14 eV (12%) on average, and by up to 1.6 eV."], "members": [{"member": "R = ethyl", "rev-vdW-DF2": -2.1, "r²SCAN+rVV10": -2.09, "optB88-vdW": -2.07, "BEEF-vdW": -1.93}, {"member": "R = butyl", "rev-vdW-DF2": -2.08, "r²SCAN+rVV10": -2.06, "optB88-vdW": -2.06, "BEEF-vdW": -1.92}, {"member": "R = 1H,1H,2H,2H-perfluorohexyl", "rev-vdW-DF2": -0.38, "r²SCAN+rVV10": -0.35, "optB88-vdW": -0.34, "BEEF-vdW": -0.21}, {"member": "R = phenyl", "rev-vdW-DF2": -1.97, "r²SCAN+rVV10": -1.95, "optB88-vdW": -1.93, "BEEF-vdW": -1.8}, {"member": "R = benzyl", "rev-vdW-DF2": -2.05, "r²SCAN+rVV10": -2.03, "optB88-vdW": -2.01, "BEEF-vdW": -1.88}, {"member": "R = octyl", "rev-vdW-DF2": -2.1, "r²SCAN+rVV10": -2.08, "optB88-vdW": -2.07, "BEEF-vdW": -1.94}, {"member": "R = 1H,1H,2H,2H-perfluorodecyl", "rev-vdW-DF2": -0.47, "r²SCAN+rVV10": -0.44, "optB88-vdW": -0.42, "BEEF-vdW": -0.29}, {"member": "R = 11-aminoundecyl", "rev-vdW-DF2": -1.89, "r²SCAN+rVV10": -1.88, "optB88-vdW": -1.86, "BEEF-vdW": -1.73}, {"member": "R = 11-hydroxyundecyl", "rev-vdW-DF2": -2.23, "r²SCAN+rVV10": -2.23, "optB88-vdW": -2.2, "BEEF-vdW": -2.06}, {"member": "R = undecyl", "rev-vdW-DF2": -2.07, "r²SCAN+rVV10": -2.05, "optB88-vdW": -2.04, "BEEF-vdW": -1.91}, {"member": "R = 12,12,12-trifluorododecyl", "rev-vdW-DF2": -1.02, "r²SCAN+rVV10": -1.0, "optB88-vdW": -0.97, "BEEF-vdW": -0.86}, {"member": "R = biphenyl-4-yl", "rev-vdW-DF2": -2.0, "r²SCAN+rVV10": -1.99, "optB88-vdW": -1.97, "BEEF-vdW": -1.84}, {"member": "R = dodecyl", "rev-vdW-DF2": -2.11, "r²SCAN+rVV10": -2.09, "optB88-vdW": -2.07, "BEEF-vdW": -1.95}, {"member": "R = octadecyl", "rev-vdW-DF2": -2.1, "r²SCAN+rVV10": -2.08, "optB88-vdW": -2.07, "BEEF-vdW": -1.93}], "agreement": {"margin": 0.3, "all methods": {"on_each_member's_sign": {"agree": 12, "disagree": 0, "too_close_to_tell": 2}, "on_each_pair's_order": {"agree": 36, "disagree": 0, "too_close_to_tell": 55}}, "r²SCAN+rVV10 against rev-vdW-DF2": {"on_each_member's_sign": {"agree": 14, "disagree": 0}, "on_each_pair's_order": {"agree": 36, "disagree": 0, "too_close_to_tell": 55}, "mean_difference": 0.0179, "mean_absolute_difference_as_percent_of_the_mean_size": 1.0, "mean_absolute_difference_in_changes_between_members_as_percent_of_their_mean_size": 1.4}, "optB88-vdW against rev-vdW-DF2": {"on_each_member's_sign": {"agree": 14, "disagree": 0}, "on_each_pair's_order": {"agree": 36, "disagree": 0, "too_close_to_tell": 55}, "mean_difference": 0.035, "mean_absolute_difference_as_percent_of_the_mean_size": 2.0, "mean_absolute_difference_in_changes_between_members_as_percent_of_their_mean_size": 1.6}, "BEEF-vdW against rev-vdW-DF2": {"on_each_member's_sign": {"agree": 12, "disagree": 0, "too_close_to_tell": 2}, "on_each_pair's_order": {"agree": 36, "disagree": 0, "too_close_to_tell": 55}, "mean_difference": 0.166, "mean_absolute_difference_as_percent_of_the_mean_size": 9.4, "mean_absolute_difference_in_changes_between_members_as_percent_of_their_mean_size": 1.1}}}]}